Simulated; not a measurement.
{"material": "P-4m2 InGaAs₂(100) [zincblende (110)] on Fddd Sc₂S₃(001)", "family": "junctions of semiconductors and insulators", "design": {"substrate": "Sc2S3", "film": "InGaAs2", "fit": 1}, "method": "One abrupt interface between two stoichiometric slabs in vacuum, at 0 K, with the film strained to the substrate. Indices are on the axes of each space group's standard setting. Each crystal was relaxed beforehand in r²SCAN+rVV10 in VASP. The learned potential PET-MAD ranked its faces and endings, and with D3 chose the arrangement, and but for magnetic metals and some other magnets set the film's thinning and inner displacements and each slab's far face, which DFT holds as they are. r²SCAN+rVV10 in our DFT code (PAW, 480 eV, dipole correction) relaxed up to 6 Å on each side of the interface, and the same atoms of each slab alone, for up to three pairs of endings. The values are those of the pair with the highest work of separation less the cost of its two cuts, which is the potential's less what the bare slabs gain in DFT. Band edges are those of the unstrained bulk crystals in HSE06, plus any spin–orbit shift from r²SCAN in VASP, lined up by the atoms' potentials in each slab's middle, and followed to the interface along any field there.", "check_against_measurements": {"summary": "The valence offsets were compared with published measurements on 103 pairs, whatever face was measured, and the conduction offsets on 40, many of them derived from measured gaps. They were 0.91 and 0.93 eV off (root mean square). Half of the valence offsets were within 0.38 eV, but 19 missed by over 1 eV, and the worst by 3.9 eV. Sorted afterwards, those with a face that is said to be made neutral by a partly filled plane, or with a warning of a field, did no better than predicting no change, and those with a gap of over 6 eV were about 1.2 eV off. The work and the dipole are unchecked. About a fifth of the library was added after this comparison: most of its magnets, ordered alloys and semimetals, every crystal of over 24 atoms, and those with Pr, Nd or a noble gas.", "properties": {"valence offset": {"bar": "missed, with a mean error in a change of 0.92 eV, against a bar of 0.35 and 1.76 for predicting no change", "least_change_taken_as_resolved": "0.95 eV"}, "conduction offset": {"bar": "missed, with a mean error in a change of 0.70 eV, against a bar of 0.35 and 1.42 for predicting no change", "least_change_taken_as_resolved": "0.95 eV"}}}, "known_limit": "Our DFT code often warns that a k-mesh, which is shifted off Γ, lacks the crystal's symmetry. For 107 bulk crystals with that warning, the HSE06 gaps were within 0.1 eV of VASP's. Its effect on the slabs is untested.", "warnings": ["Under this face, InGaAs₂'s ordered cell has planes with unlike shares of In and Ga, where a random alloy's are alike. So its bare levels and the values belong to this ordering and ending, and needn't be the alloy's.", "InGaAs₂ is a small ordered cell, which stands for a crystal whose mixed atoms are usually disordered. Its gap and band edges may differ from a random one's by a few tenths of an eV.", "Nothing tests how far the two crystals would react in time, or whether this interface could be grown. Other faces, endings or oxygen contents can give very different values."], "substrate": {"formula": "Sc2S3", "space_group": "Fddd", "lattice_lengths_A": [7.385, 10.382, 22.053], "face": "(001)", "cells_in_the_ending": 1, "outer_planes_before_relaxing": "ScS₂, Sc₂S₂ at 1.8 Å", "on_the_relaxed_bare_face": "each element's outermost atom lies at a depth of 0.0 Å for S and 0.3 Å for Sc", "hse06_gap_eV": 1.93, "r2scan_rvv10_gap_without_spin_orbit_coupling_eV": 1.31, "spin_orbit_coupling_included": false, "bare_ionisation_energy_eV": 6.01, "bare_electron_affinity_eV": 4.08}, "film": {"formula": "InGaAs2", "space_group": "P-4m2", "lattice_lengths_A": [4.129, 4.129, 5.929], "face": "(100)", "cells_in_the_ending": 1, "outer_planes_before_relaxing": "InAs, GaAs at 2.1 Å", "on_the_relaxed_bare_face": "each element's outermost atom lies at a depth of 0.0 Å for As, 0.6 Å for In and 2.1 Å for Ga", "note": "The lattice lengths are the unstrained crystal's, and the bare levels the strained film's.", "hse06_gap_eV": 0.56, "r2scan_rvv10_gap_without_spin_orbit_coupling_eV": 0.33, "spin_orbit_coupling_included": true, "bare_ionisation_energy_eV": 5.0, "bare_electron_affinity_eV": 4.44}, "fit": "3 cells of InGaAs₂(100) on 2 of Sc₂S₃(001), with [011] along [100], in 76.7 Å² and 152 atoms; the film is strained by +2.9% and +1.5% in the plane and −1.1% along its normal", "values": {"valence_offset_eV": 1.22, "conduction_offset_eV": -0.15, "work_of_separation_J_per_m2": 0.45, "shortest_distance_across_A": 2.76, "interface_dipole_eV": 0.21, "alignment": "straddling (type I), with the lower conduction edge in InGaAs₂ and the higher valence edge in InGaAs₂"}, "standard_errors": {}, "definitions": {"valence_offset_eV": "The film's valence edge less the substrate's.", "conduction_offset_eV": "The film's conduction edge less the substrate's.", "work_of_separation_J_per_m2": "The energy to part the interface into two relaxed slabs, with the film still strained.", "shortest_distance_across_A": "The shortest distance between an atom of the substrate and one of the film.", "interface_dipole_eV": "How far joining raises the film's levels against the substrate's, from where a common vacuum level puts them."}, "search": ["the learned potential PET-MAD, with D3's dispersion, relaxed 32 placings of 2 pairs of endings, and has a work of separation of 0.57 J/m² for this one", "Sc₂S₃ ends, before relaxing and in one cell of its face, in ScS₂, Sc₂S₂ at 1.8 Å", "InGaAs₂ ends, before relaxing and in one cell of its face, in InAs, GaAs at 2.1 Å", "InGaAs₂'s indices are on its ordered cell's axes, and its (100) is the (110) face of its parent zincblende"], "other_endings": ["in the same DFT with InGaAs₂ ending in GaAs, InAs at 2.1 Å, which ranks 0.16 J/m² behind: valence offset +0.86 eV, conduction offset −0.51 eV, dipole +0.08 eV and work of separation 0.30 J/m², with a bare ionisation energy of 5.23 eV for InGaAs₂ and As–S nearest across (its joined cell's furthest atom, of Ga, moved 0.78 Å; less sure, for next to no gap in the joined cell)"], "bonding": "shortest distance across 2.76 Å (In–S, the film's atom first); contacts within 1.17 times their covalent radii and 0.7 Å of both atoms' shortest: In–S 1.3 per nm² at 2.76 Å, As–Sc 2.6 per nm² at 2.86–2.88 Å", "structure": {"cell_A": [[-4.281, 6.018, 0.0], [-8.46, -6.018, 0.0], [0.0, 0.0, 60.48]], "symbols": "Sc S S Sc S S Sc S S Sc Sc S S Sc S S Sc S S Sc Sc S S Sc S S Sc S S Sc Sc S S Sc S S Sc S S Sc Sc S S Sc S S Sc S S Sc Sc S S Sc S S Sc S S Sc Sc S S Sc S S Sc S S Sc Sc S S Sc S S Sc S S Sc Ga As In As Ga As In As Ga As In As Ga As In As Ga As In As Ga As In As Ga As In As Ga As In As Ga As In As Ga As In As Ga As In As Ga As In As Ga As In As Ga As In As Ga As In As Ga As In As Ga As In As Ga As In As", "substrate_atoms": 80, "positions_from_the_learned_potential_A": [[-10.6, -3.0, 8.01], [-8.63, -1.59, 7.74], [-4.11, 1.59, 7.75], [-7.42, -3.01, 9.48], [-1.09, 1.5, 9.61], [-11.66, -1.5, 9.61], [-9.56, 0.0, 9.52], [-4.24, 1.57, 11.35], [-8.5, -1.57, 11.35], [-2.14, 3.01, 11.46], [-7.42, -3.01, 13.23], [-3.21, 4.45, 13.28], [-9.53, -4.45, 13.28], [-0.0, 0.0, 15.02], [-8.45, -1.55, 15.07], [-4.29, 1.55, 15.07], [-2.14, 3.01, 15.12], [-9.47, -4.54, 16.86], [-3.27, 4.54, 16.86], [-7.42, -3.01, 16.92], [-0.0, 0.0, 18.74], [-4.32, 1.53, 18.8], [-8.42, -1.53, 18.8], [-3.19, 0.0, 20.53], [-3.24, 4.56, 20.58], [-1.04, 1.46, 20.58], [-5.33, 3.01, 20.64], [-8.49, -1.44, 22.37], [-4.26, 1.44, 22.37], [-4.28, 6.02, 22.43], [-3.18, 0.02, 24.18], [-1.06, 1.45, 24.36], [-11.67, -1.47, 24.39], [-10.55, -3.02, 26.1], [-4.23, 1.52, 26.09], [-8.56, -1.39, 26.22], [-0.04, -0.02, 26.15], [-11.44, -1.44, 27.97], [-1.25, 1.36, 27.98], [-9.55, 0.28, 27.89], [-4.23, -3.0, 8.01], [-2.26, -1.59, 7.74], [-10.48, 1.59, 7.75], [-5.33, 3.01, 9.48], [-7.46, 1.5, 9.61], [-5.29, -1.5, 9.61], [-3.19, 0.0, 9.52], [-6.33, -4.45, 11.35], [-6.41, 4.45, 11.35], [-4.23, -3.01, 11.46], [-5.33, 3.01, 13.23], [-5.3, -1.57, 13.28], [-7.44, 1.57, 13.28], [-6.37, 0.0, 15.02], [-6.36, 4.47, 15.07], [-6.38, -4.47, 15.07], [-8.51, 3.01, 15.12], [-7.38, 1.48, 16.86], [-5.36, -1.48, 16.86], [-5.33, 3.01, 16.92], [-6.37, 0.0, 18.74], [-6.41, -4.49, 18.8], [-6.33, 4.49, 18.8], [-9.56, 0.0, 20.53], [-5.33, -1.46, 20.58], [-7.41, 1.46, 20.58], [-7.42, -3.01, 20.64], [-2.12, -1.44, 22.37], [-10.63, 1.44, 22.37], [-6.37, 0.0, 22.43], [-9.57, -0.02, 24.21], [-7.48, 1.46, 24.26], [-5.28, -1.42, 24.24], [-4.23, -2.98, 25.95], [-10.62, 1.5, 26.08], [-2.17, -1.48, 26.12], [-6.4, 0.03, 26.04], [-5.36, -1.55, 27.63], [-7.41, 1.58, 27.89], [-3.36, -0.04, 27.77], [-10.3, -2.48, 51.99], [-1.5, 1.17, 52.74], [-8.54, -5.36, 50.54], [-3.56, 4.15, 50.37], [-10.65, -2.36, 48.35], [-1.59, 1.19, 48.4], [-8.52, -5.37, 46.33], [-3.54, 4.14, 46.33], [-10.67, -2.36, 44.29], [-1.62, 1.21, 44.29], [-8.52, -5.37, 42.25], [-3.54, 4.14, 42.25], [-10.67, -2.36, 40.21], [-1.62, 1.21, 40.21], [-8.52, -5.37, 38.16], [-3.54, 4.14, 38.16], [-10.67, -2.36, 36.12], [-1.62, 1.21, 36.12], [-8.49, -5.33, 34.14], [-3.55, 4.18, 34.04], [-10.7, -2.29, 31.99], [-1.69, 1.31, 32.19], [-8.59, -5.18, 30.24], [-3.93, 4.23, 30.05], [-8.9, 1.53, 51.99], [-8.57, -0.83, 52.74], [-7.15, -1.35, 50.54], [-6.34, -3.88, 50.37], [-9.26, 1.65, 48.35], [-8.66, -0.81, 48.4], [-7.13, -1.36, 46.33], [-6.32, -3.89, 46.33], [-9.27, 1.66, 44.29], [-8.69, -0.8, 44.29], [-7.13, -1.36, 42.25], [-6.32, -3.89, 42.25], [-9.27, 1.66, 40.21], [-8.69, -0.8, 40.21], [-7.13, -1.36, 38.16], [-6.32, -3.89, 38.16], [-9.27, 1.66, 36.12], [-8.69, -0.8, 36.12], [-7.2, -1.39, 34.02], [-6.3, -3.9, 34.09], [-9.28, 1.57, 32.07], [-8.62, -0.87, 31.76], [-6.54, -1.57, 30.11], [-6.23, -4.15, 29.98], [-3.23, -0.47, 51.99], [-7.18, 3.18, 52.74], [-5.76, 2.66, 50.54], [-4.95, 0.13, 50.37], [-3.59, -0.36, 48.35], [-7.26, 3.2, 48.4], [-5.73, 2.65, 46.33], [-4.93, 0.12, 46.33], [-3.6, -0.35, 44.29], [-7.29, 3.21, 44.29], [-5.73, 2.65, 42.25], [-4.93, 0.12, 42.25], [-3.6, -0.35, 40.21], [-7.29, 3.21, 40.21], [-5.73, 2.65, 38.16], [-4.93, 0.12, 38.16], [-3.6, -0.35, 36.12], [-7.29, 3.21, 36.12], [-5.75, 2.67, 34.06], [-5.02, 0.12, 34.18], [-3.59, -0.29, 32.28], [-7.38, 3.23, 32.03], [-5.99, 2.42, 29.98], [-4.63, 0.22, 30.19]], "relaxed_positions_A": [[-10.6, -3.0, 8.01], [-8.63, -1.59, 7.74], [-4.11, 1.59, 7.75], [-7.42, -3.01, 9.48], [-1.09, 1.5, 9.61], [-11.66, -1.5, 9.61], [-9.56, 0.0, 9.52], [-4.24, 1.57, 11.35], [-8.5, -1.57, 11.35], [-2.14, 3.01, 11.46], [-7.42, -3.01, 13.23], [-3.21, 4.45, 13.28], [-9.53, -4.45, 13.28], [0.0, 0.0, 15.02], [-8.45, -1.55, 15.07], [-4.29, 1.55, 15.07], [-2.14, 3.01, 15.12], [-9.47, -4.54, 16.86], [-3.27, 4.54, 16.86], [-7.42, -3.01, 16.92], [0.0, 0.0, 18.74], [-4.32, 1.53, 18.8], [-8.42, -1.53, 18.8], [-3.19, 0.0, 20.53], [-3.24, 4.56, 20.58], [-1.04, 1.46, 20.58], [-5.33, 3.01, 20.64], [-8.49, -1.44, 22.37], [-4.26, 1.44, 22.37], [-4.28, 6.02, 22.43], [-3.19, 0.02, 24.24], [-1.08, 1.45, 24.33], [-11.67, -1.47, 24.29], [-10.58, -2.97, 26.11], [-4.23, 1.48, 26.14], [-8.54, -1.41, 26.14], [-0.02, -0.02, 26.15], [-11.46, -1.37, 27.74], [-1.25, 1.29, 28.07], [-9.62, 0.24, 27.8], [-4.23, -3.0, 8.01], [-2.26, -1.59, 7.74], [-10.48, 1.59, 7.75], [-5.33, 3.01, 9.48], [-7.46, 1.5, 9.61], [-5.29, -1.5, 9.61], [-3.19, 0.0, 9.52], [-6.33, -4.45, 11.35], [-6.41, 4.45, 11.35], [-4.23, -3.01, 11.46], [-5.33, 3.01, 13.23], [-5.3, -1.57, 13.28], [-7.44, 1.57, 13.28], [-6.37, 0.0, 15.02], [-6.36, 4.47, 15.07], [-6.38, -4.47, 15.07], [-8.51, 3.01, 15.12], [-7.38, 1.48, 16.86], [-5.36, -1.48, 16.86], [-5.33, 3.01, 16.92], [-6.37, 0.0, 18.74], [-6.41, -4.49, 18.8], [-6.33, 4.49, 18.8], [-9.56, 0.0, 20.53], [-5.33, -1.46, 20.58], [-7.41, 1.46, 20.58], [-7.42, -3.01, 20.64], [-2.12, -1.44, 22.37], [-10.63, 1.44, 22.37], [-6.37, 0.0, 22.43], [-9.57, -0.01, 24.22], [-7.47, 1.44, 24.27], [-5.27, -1.42, 24.25], [-4.22, -2.98, 26.01], [-10.62, 1.54, 26.0], [-2.2, -1.47, 26.15], [-6.41, 0.01, 26.1], [-5.4, -1.6, 27.68], [-7.44, 1.52, 27.95], [-3.38, -0.05, 27.88], [-10.5, -2.95, 52.24], [-1.7, 0.7, 52.99], [-8.74, -5.83, 50.79], [-3.76, 3.68, 50.62], [-10.85, -2.83, 48.6], [-1.79, 0.73, 48.65], [-8.72, -5.84, 46.58], [-3.74, 3.67, 46.58], [-10.87, -2.82, 44.54], [-1.82, 0.74, 44.54], [-8.72, -5.84, 42.5], [-3.74, 3.67, 42.5], [-10.87, -2.82, 40.46], [-1.82, 0.74, 40.46], [-8.72, -5.84, 38.41], [-3.74, 3.67, 38.41], [-10.87, -2.82, 36.37], [-1.82, 0.74, 36.37], [-8.71, -5.82, 34.34], [-3.74, 3.69, 34.37], [-11.01, -2.79, 32.26], [-1.81, 0.83, 32.33], [-8.67, -5.84, 30.37], [-3.87, 3.63, 30.24], [-9.1, 1.06, 52.24], [-8.77, -1.3, 52.99], [-7.35, -1.82, 50.79], [-6.54, -4.35, 50.62], [-9.46, 1.18, 48.6], [-8.86, -1.28, 48.65], [-7.33, -1.83, 46.58], [-6.52, -4.36, 46.58], [-9.47, 1.19, 44.54], [-8.89, -1.27, 44.54], [-7.33, -1.83, 42.5], [-6.52, -4.36, 42.5], [-9.47, 1.19, 40.46], [-8.89, -1.27, 40.46], [-7.33, -1.83, 38.41], [-6.52, -4.36, 38.41], [-9.47, 1.19, 36.37], [-8.89, -1.27, 36.37], [-7.39, -1.85, 34.25], [-6.51, -4.38, 34.33], [-9.49, 1.1, 32.28], [-8.85, -1.34, 32.06], [-6.75, -1.97, 30.4], [-6.39, -4.54, 30.15], [-3.43, -0.94, 52.24], [-7.38, 2.71, 52.99], [-5.96, 2.19, 50.79], [-5.15, -0.33, 50.62], [-3.78, -0.82, 48.6], [-7.46, 2.73, 48.65], [-5.93, 2.19, 46.58], [-5.13, -0.34, 46.58], [-3.8, -0.82, 44.54], [-7.49, 2.74, 44.54], [-5.93, 2.19, 42.5], [-5.13, -0.34, 42.5], [-3.8, -0.82, 40.46], [-7.49, 2.74, 40.46], [-5.93, 2.19, 38.41], [-5.13, -0.34, 38.41], [-3.8, -0.82, 36.37], [-7.49, 2.74, 36.37], [-5.95, 2.2, 34.3], [-5.18, -0.34, 34.4], [-3.75, -0.73, 32.47], [-7.61, 2.77, 32.31], [-5.99, 2.13, 30.4], [-4.81, -0.21, 30.37]], "largest_force_eV_per_A": 0.048}, "run_times": ["structure search with the learned potential PET-MAD and D3 (152 atoms): 265 s on 16 vCPUs (AMD EPYC).", "r²SCAN+rVV10 potentials and edges of a bulk crystal in our DFT code, 2 runs (4 to 20 atoms): 6 s each on 16 vCPUs (AMD EPYC).", "HSE06 band edges of a bulk crystal in our DFT code (20 atoms): 10 s on 60 vCPUs (AMD EPYC).", "HSE06 band edges of a bulk crystal in our DFT code (4 atoms): 7 s on 16 vCPUs (AMD EPYC).", "r²SCAN+rVV10 relaxation of a slab in our DFT code, 5 runs (72 to 152 atoms): 18 to 2,017 s each on 16 vCPUs (AMD EPYC, Intel Xeon).", "r²SCAN+rVV10 single point of a slab in our DFT code, 5 runs (72 to 152 atoms): 33 to 255 s each on 16 vCPUs (AMD EPYC, Intel Xeon)."]}